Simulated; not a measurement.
{"formula": "Rb6RaI8", "space_group": "Fm-3m", "property": "orbital make-up of the electronic states", "method": {"name": "r²SCAN+rVV10, with Löwdin's projections of the states", "program": "our DFT code", "known_error": "In our tests on 61 crystals, our DFT code and VASP agreed within 0.05 eV on a centre and 1 point on a share nine times in ten, but another choice of orbitals often changes a share by 10 to 60% of itself, and typically moves a centre by 0.1 eV, or by 0.3 for an early metal's d and 0.7 for a metal's p."}, "notes": ["Our DFT code projects the states on free atoms' orbitals, made orthogonal by Löwdin's method, and our own script averages over energy, so counts and shares are approximate.", "A shell's centre is the mean energy of the middle 80% of its filled states, over all its element's atoms, and its marks are the means around their 10% and 90% points. Its count includes its share of the bonds, so a formally empty shell has one too.", "Energies are from the valence-band top, and states are counted down to −17 eV. A shell may have gaps between its marks, so its centre is a mean and needn't be a level. Weight in a distant band can pull a mark far out, and the centre too.", "The shares of the highest filled and the lowest empty state are means over any states that are degenerate with them. Those within 0.3 eV can differ, since a flatter band nearby can outweigh that state.", "The empty d shell of Ra is projected on for the shares, and not for the counts.", "The d shell of Ra is wide enough to take in part of the neighbours' states, so its weight in the filled states can be too high.", "These states are calculated without spin–orbit coupling, which would split I 5p and Rb 4p.", "The remaining notes are on the crystal's structure and ground state.", "Nearly all the compounds of Ra from which the hull is built are copies of like elements' compounds, so a missing competing phase is likelier than usual.", "The gap of a halide in r²SCAN+rVV10 is typically 25 to 35% too narrow, by our tests.", "With spin–orbit coupling a gap in r²SCAN+rVV10 is usually too narrow, so it needn't be nearer the real one than the gap without."], "caution": "Some of these results are doubtful; see the notes after them.", "structure": {"cell": {"a": 14.626}, "sites": [["Rb", "24d", 0, 0.25, 0.25], ["Ra", "4a", 0, 0, 0], ["I", "8c", 0.25, 0.25, 0.25], ["I", "24e", 0.2407, 0, 0]], "relaxed_in": "r²SCAN+rVV10", "starting_structure": "a guess, made by putting other elements into another crystal's structure, with its cell estimated from like compounds, by learned potentials and a fit to DFT's volumes"}, "values": {"filled_shells": {"Rb 4p": {"electrons_per_atom": 6.0, "centre_eV": -9.37, "lower_mark_eV": -9.5, "upper_mark_eV": -9.2}, "I 5p": {"electrons_per_atom": 5.8, "centre_eV": -0.45, "lower_mark_eV": -0.9, "upper_mark_eV": -0.2}}, "shares_within_0.3_eV_of_the_valence_band_top_percent": {"I 5p": 98, "the rest": 2}, "shares_within_0.3_eV_of_the_conduction_band_bottom_percent": {"I 5p": 3, "the rest": 97}, "shares_of_the_highest_filled_state_percent": {"I 5p": 99, "the rest": 1}, "shares_of_the_lowest_empty_state_percent": {"I 5p": 1, "the rest": 99}}, "ground_state": {"method": "r²SCAN+rVV10", "program": "our DFT code", "energy_above_hull_meV_per_atom": 32, "magnetic_order": "none"}, "notes_on_the_results": {"notes": ["The highest energy at which Rb 4p holds most of the states is −9.13 eV, and the next band begins 7.95 eV above that.", "The rest of the states lies in shells that aren't named, such as most elements' outer s, or in no orbital, as between the atoms. At the conduction-band bottom it is so large that the named shells are a poor description. Most metals' empty p shells aren't projected on, so their neighbours' counts and shares take in part of that weight."]}, "run_times": {"this_property": ["Our DFT code, r²SCAN+rVV10 single point with density of states, 2 runs (15 atoms, 3×3×3 k-mesh, 7×7×7 k-mesh for the density of states): 35 to 40 s each on 16 vCPUs (Intel Xeon).", "Of these, the runs added for the analysis of the shells (methods run: r²SCAN+rVV10) used 9.3 vCPU-minutes.", "Of these, the runs added for the analysis of the band edges (methods run: r²SCAN+rVV10) used 11 vCPU-minutes.", "A calculation may also rest on runs that weren't added for it."]}}